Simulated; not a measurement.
{"series": "Adsorption of HfCp(NMe2)3 on monoclinic HfO₂(001)", "what_changes": "how the surface is ended", "about": "These values are gathered from the members' own records, and the series may have further members that aren't given here. A pair of members is compared in the methods that have both. The methods disagree on it if two put it in opposite orders, each by more than any stated margin, and it's otherwise too close to tell if one is within that margin. Signs are counted likewise. A percentage is null where the mean size is within the margin. Agreement between methods doesn't show that they're right.", "quantities": [{"quantity": "adsorption energy, in eV", "methods_and_checks": ["Plane-wave PAW DFT, with one adsorbate in a periodic slab's cell. A learned potential proposed the poses, r²SCAN+rVV10 relaxed the best, and the other functionals took its lowest structure, which they relaxed again on metals and left as it was elsewhere, so another form may be lower in them. Each value is for the lowest structure found in which the adsorbate stays whole, counted from the clean slab and the free adsorbate, and is negative for binding. A member that reacted in every start, or in effect in its lowest structure, is missing. Reactions weren't searched for and no barrier was calculated, so a member with no remark on a lower product may be only metastable too. Members can also differ in their cell, as each one's coverage shows, and unlike surfaces in their slab's thickness and in how fully they're ended."], "members": [{"member": "bare monoclinic HfO₂(001)", "note": "0.9 per nm²; N bonded to the surface's Hf at 2.18 Å, with 1 Hf–N bond much stretched, with 1 Hf–O bond of the slab opened; counted from a metastable form of the clean slab; its class is unchecked against measurements; its own record has a doubt", "r²SCAN+rVV10": -4.12, "rev-vdW-DF2": -3.29, "RPBE-D3": -3.06, "HSE06-D3": -4.32, "ωB97M-V": -4.51}, {"member": "fluorinated monoclinic HfO₂(001), with 7.6 bridging F per nm²", "note": "0.9 per nm²; N bonded to the surface's Hf at 2.23 Å; counted from a metastable form of the clean slab; its class is unchecked against measurements", "r²SCAN+rVV10": -2.31, "rev-vdW-DF2": -1.64, "RPBE-D3": -1.43, "HSE06-D3": -2.36, "ωB97M-V": -2.7}, {"member": "aminated monoclinic HfO₂(001), with 3.8 bridging NH₂ and 3.8 bridging OH per nm²", "note": "0.9 per nm²; hydrogen-bonded; counted from a metastable form of the clean slab; its class is unchecked against measurements", "r²SCAN+rVV10": -1.09, "rev-vdW-DF2": -0.89, "RPBE-D3": -1.15, "HSE06-D3": -1.29, "ωB97M-V": -1.2}, {"member": "hydroxylated monoclinic HfO₂(001), with 7.6 bridging OH per nm²", "note": "0.9 per nm²; Hf bonded to the surface's O at 2.20 Å, with 3 Hf–C bonds much stretched; without the slab its periodic images attract it by 0.12 eV in r²SCAN+rVV10; the search also met a lower product of a reaction, at -1.85 eV in r²SCAN+rVV10; its class is unchecked against measurements; its own record has a doubt", "r²SCAN+rVV10": -1.4, "rev-vdW-DF2": -0.88, "RPBE-D3": -0.9, "HSE06-D3": -1.57, "ωB97M-V": -1.56}], "agreement": {"margin": 0.05, "all methods": {"on_each_member's_sign": {"agree": 4, "disagree": 0}, "on_each_pair's_order": {"agree": 5, "disagree": 1}}, "rev-vdW-DF2 against r²SCAN+rVV10": {"on_each_member's_sign": {"agree": 4, "disagree": 0}, "on_each_pair's_order": {"agree": 5, "disagree": 0, "too_close_to_tell": 1}, "mean_difference": 0.555, "mean_absolute_difference_as_percent_of_the_mean_size": 24.9, "mean_absolute_difference_in_changes_between_members_as_percent_of_their_mean_size": 20.4}, "RPBE-D3 against r²SCAN+rVV10": {"on_each_member's_sign": {"agree": 4, "disagree": 0}, "on_each_pair's_order": {"agree": 5, "disagree": 1}, "mean_difference": 0.595, "mean_absolute_difference_as_percent_of_the_mean_size": 28.0, "mean_absolute_difference_in_changes_between_members_as_percent_of_their_mean_size": 37.4}, "HSE06-D3 against r²SCAN+rVV10": {"on_each_member's_sign": {"agree": 4, "disagree": 0}, "on_each_pair's_order": {"agree": 6, "disagree": 0}, "mean_difference": -0.155, "mean_absolute_difference_as_percent_of_the_mean_size": 7.0, "mean_absolute_difference_in_changes_between_members_as_percent_of_their_mean_size": 4.8}, "ωB97M-V against r²SCAN+rVV10": {"on_each_member's_sign": {"agree": 4, "disagree": 0}, "on_each_pair's_order": {"agree": 6, "disagree": 0}, "mean_difference": -0.262, "mean_absolute_difference_as_percent_of_the_mean_size": 11.8, "mean_absolute_difference_in_changes_between_members_as_percent_of_their_mean_size": 10.7}}}]}